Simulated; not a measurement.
{"what": "One Ar atom of 35 eV hits Si₀.₅Ge₀.₅(100)-(2×1), with one Cl on each dimer atom, along the normal, as an ion from a plasma would", "aimed_at": "a point 0.1 Å from the highest Si atom", "series": "Other records change one of the energy, the projectile, the angle, the aim and the surface.", "method": "Born–Oppenheimer dynamics on r²SCAN forces from plane-wave PAW DFT in VASP, at a cutoff of 400 eV, with the PAW files Si_GW, Ge_d, H_GW, Cl_h and Ar_GW, the Γ point, Gaussian smearing of 0.08 eV and no dipole correction. Our script moved the atoms by velocity Verlet, with a varying time step. The slab was relaxed in r²SCAN, to forces of 0.04 eV/Å, and starts at rest, with no thermal or zero-point motion. The Ar arrives as a neutral atom with 35 eV far from the surface, and stands for an ion that has been neutralised on its way in. The atoms at the slab's back are on weak springs, with friction and a mass of at least 16 daltons, so that they take up the shock as a deep solid would. Atoms over 6.3 Å to the side of the first contact have a weaker friction, which takes up what would have spread sideways, unless the projectile has touched them or they're off their sites. Spin-polarised states are tried as atoms come loose. They're also tried every 70 steps while a bond is broken. From 188 fs on, up to 32 more trials come every four steps while a recoil of B, C, N, O, S, Se, Mo or W that has been torn from its bonds has no moment, or has come back with a high spin (when a lower one is tried), and up to 20 of them every ten steps while a bond is broken and there's no spin. A torn recoil counts as loose. If a trial's state is lower, and the atom or group that gains the moment is loose, that gets the difference back as motion, having been pulled back by too high a state. Otherwise the difference is lost. Whatever comes clear of the slab is taken out of the cell, and its energy is corrected for the rest of its way by calculating it and the slab apart. The run ends 60 fs after the last atom had 1 eV or was on its way out, or at a limit of time or steps. It goes on for up to 510 fs after the hardest collision while a halogen, or a projectile heavier than He, is driven in and most of the energy is potential, since it may then rebound. If a bond has changed, an atom other than H is over 2 Å from its place, or the slab has gained or lost an atom, it's then relaxed with its back held, which is a sudden quench.", "surface": "The slab was cut from the bulk crystal, with 7 atomic layers and an H-capped back. The lowest 2 layers and their H are held. The alloy is one random arrangement, with each layer half Ge and every dimer Si–Ge, whereas Ge gathers at a real face. For this impact it was repeated sideways, to 2 times the area. The cell is Ge₅₆Si₅₆Cl₁₆H₃₂, over 245 Å², and 11.2 Å thick. Here only 64 atoms count as its back, and the rest are free.", "known_errors": "This is one trajectory, and no yield or mean. The first collision changes smoothly with the aim and the energy, but what leaves and what damage stays can change wholly with a shift of a few tenths of an Å, as a real surface's vibrations would bring. The surface is undamaged, where one under a plasma is soon disordered. The electrons stay in their ground state, so an ion's neutralisation energy and any heating of the electrons are left out. Along the part of its path that lies no more than 1 Å outside the slab, Lindhard and Scharff's formula puts the projectile's loss to them at 0.7 eV (2% of its energy), which is only a rough guide for so slow an atom. The usual cells' sizes and frictions were tested with the learned potential NEP89 and a ZBL repulsion, on 780 impacts of Ar at 25 to 75 eV on 13 surfaces, against cells of about 800 to 1,500 atoms, which for the amorphous ones were wider but no deeper. The projectile's fate was the same in 97%, and the energy that it kept differed by a mean 0.4% of the impact's. Where either cell lost an atom off its top, both lost as many in about 70%. The counts of broken bonds differed by 28% of their mean. This sort of impact hasn't been checked against measurements.", "depths": "Depths count down from the host's top, which is the highest atom of its own elements in the slab at rest, outside any loose molecule, and are negative above that. Bonds are judged by distance.", "first_atoms_near_the_line_of_flight_in_r²SCAN": [{"atom": "Cl", "depth_Å": -1.93, "off_the_line_by_Å": 0.64, "bonded_to": "1 Si", "its_shortest_bond_Å": 2.05, "Bader_charge_e": -0.73}, {"atom": "Si", "depth_Å": 0.0, "off_the_line_by_Å": 0.1, "bonded_to": "3 Ge and 1 Cl", "its_shortest_bond_Å": 2.05, "Bader_charge_e": 1.03}, {"atom": "Ge", "depth_Å": 1.22, "off_the_line_by_Å": 1.94, "bonded_to": "3 Ge and 1 Si", "its_shortest_bond_Å": 2.37, "Bader_charge_e": -0.12}, {"atom": "Ge", "depth_Å": 4.16, "off_the_line_by_Å": 1.29, "bonded_to": "1 Ge and 3 Si", "its_shortest_bond_Å": 2.37, "Bader_charge_e": -0.37}], "the_trajectory_in_r²SCAN": {"fs": 464, "steps": 197, "the_projectile's_greatest_depth_Å": -1.66, "its_closest_approaches_Å": {"Cl": 1.55, "Ge": 2.33, "Si": 2.82}, "falls_to_a_lower_electronic_state": ["0.02 eV at 92 fs"], "what_came_clear": [{"what": "Ar", "through": "the top", "clear_after_fs": 404, "kinetic_energy_far_away_eV": 1.75, "degrees_from_the_normal": 6, "turned_by_degrees": 174, "cost_of_the_rest_of_its_way_when_taken_out_eV": 0.01}], "greatest_kinetic_energy_of_one_of_the_slab's_atoms_eV": {"Si": {"in_the_trajectory": 3.03, "from_a_head-on_collision_of_two_free_atoms": 33.94}, "Ge": {"in_the_trajectory": 4.97, "from_a_head-on_collision_of_two_free_atoms": 32.05}, "Cl": {"in_the_trajectory": 21.76, "from_a_head-on_collision_of_two_free_atoms": 34.88}}, "where_the_energy_is_at_the_end_eV": {"the_motion_of_all_that_left": 1.75, "the_motion_of_all_that_stayed": 7.92, "potential_energy": 12.56, "taken_up_by_friction": 12.86, "lost_in_changes_of_electronic_state": 0.02, "lost_by_the_total's_error": -0.11}, "some_steps": {"columns": ["fs", "the projectile's depth, Å", "its kinetic energy, eV", "its nearest atom, Å", "the slab's kinetic energy, eV", "the potential energy, eV"], "rows": [[1.0, -5.56, 35.01, "Cl 3.68", 0.0, -0.01], [6.0, -4.91, 34.93, "Cl 3.04", 0.0, 0.07], [11.0, -4.26, 33.98, "Cl 2.42", 0.01, 1.0], [16.2, -3.61, 28.03, "Cl 1.84", 0.4, 6.56], [22.6, -3.0, 11.87, "Cl 1.56", 7.69, 15.54], [24.4, -2.89, 9.38, "Cl 1.61", 11.67, 13.97], [35.0, -2.48, 7.73, "Cl 2.70", 24.42, 2.85], [45.8, -2.19, 4.9, "Cl 2.23", 23.72, 6.41], [113.7, -1.67, 1.05, "Cl 2.82", 14.94, 17.9], [233.3, -3.0, 0.72, "Si 3.29", 11.23, 17.72], [329.3, -4.85, 1.19, "Cl 2.78", 9.11, 15.87], [395.3, -6.69, 1.76, "Cl 3.96", 8.37, 13.85], [437.3, null, null, null, 7.68, 13.47]]}}, "the_hardest_collision": {"about": "The step with the greatest force on the projectile, before anything had left. Its potential energy counts from the slab at rest and the projectile far away, and is a single point in each method on r²SCAN's structures. ", "fs": 22.6, "depth_Å": -3.0, "nearest_atom": "Cl", "distance_Å": 1.56, "r²SCAN_force_eV_per_Å": 39.1, "the_projectile's_kinetic_energy_eV": 11.87, "potential_energy_eV": {"r²SCAN": 15.54, "r²SCAN+rVV10": 15.41, "PBEsol": 14.65, "RPBE": 15.64}, "the_methods'_spread": "0.99 eV, which is 3% of the impact's energy"}, "afterwards": {"about": "The slab was relaxed in r²SCAN to forces of 0.07 eV/Å, which can leave a few tenths of an eV of strain. The lasting energy is that of this slab, and of each atom or group that was taken out, relaxed and at rest, over the untouched slab's and the free projectile's. The other methods' are single points on r²SCAN's structures. One k-point couples the damage to its periodic images, so each method's value includes +0.26 eV, by which a shifted 2×2 mesh changes r²SCAN's on the same structures.", "methods_on_its_sign": "they agree", "starting_places_with_no_like_atom_within_1_Å": "1 Ge and 1 Cl", "the_furthest_moves_of_over_1_Å": ["Ge from 4.54 -4.69 -4.16 to 5.14 -5.38 -3.51"]}, "starting_structure": {"about": "36 atoms at and beneath the first contact, relaxed in r²SCAN. All places are in Cartesian Å, with x and y from the aim, and z from the host's top. The line of flight crosses x = y = 0 at z = 0.00.", "cell": [[11.067, 11.067, 0.0], [-11.067, 11.067, 0.0], [0.0, 0.0, 25.2]], "r²SCAN_gap_on_these_k-points_eV": 1.31, "atoms": ["Cl -2.38 -3.22 2.04", "Cl 3.17 2.33 2.00", "Cl 3.14 -3.38 2.00", "Cl -2.38 2.25 1.97", "Cl 0.37 -0.53 1.93", "Cl -5.09 -0.44 1.90", "Cl 5.98 -0.44 1.90", "Cl 0.40 5.07 1.85", "Si -0.09 -0.03 0.00", "Ge -2.89 -2.74 -0.01", "Si -4.61 -0.97 -0.02", "Ge 3.69 -3.89 -0.04", "Ge 2.67 2.81 -0.06", "Ge -1.83 1.71 -0.06", "Si 0.90 4.54 -0.07", "Ge 4.64 -1.97 -1.21", "Ge -3.81 -4.65 -1.21", "Ge 1.72 0.90 -1.22", "Si -0.87 3.56 -1.25", "Ge -0.99 -1.84 -1.28", "Si -3.68 0.78 -1.30", "Si 4.52 3.70 -1.30", "Si 1.86 -4.77 -1.32", "Si -5.11 2.24 -2.51", "Ge -2.31 4.99 -2.53", "Ge 3.15 -0.58 -2.55", "Si 0.45 -3.30 -2.58", "Si -2.37 -0.53 -2.77", "Ge 0.41 2.25 -2.78", "Si -0.93 -4.67 -3.93", "Ge 4.58 0.85 -3.93", "Si 1.79 -1.94 -4.02", "Si 1.82 3.63 -4.08", "Si -3.71 -1.90 -4.08", "Ge -0.99 0.83 -4.16", "Si 0.47 -0.55 -5.45"]}, "run_times": ["r²SCAN relaxation in VASP (160 atoms): 1,441 s on 32 vCPUs (AMD EPYC).", "single points of a free atom or molecule in VASP, in several spin states (r²SCAN) (1 atoms): 32 s on 16 vCPUs (AMD EPYC).", "a leg of a r²SCAN trajectory in VASP, 7 runs (161 atoms): 3,417 to 9,133 s each on 32 vCPUs (AMD EPYC, Intel Xeon).", "r²SCAN relaxation in VASP, after an impact (160 atoms): 3,028 s on 32 vCPUs (AMD EPYC).", "single points in VASP (r²SCAN, r²SCAN+rVV10, PBEsol, RPBE), 3 runs (160 to 161 atoms): 435 to 876 s each on 32 vCPUs (AMD EPYC).", "single points of a free atom or molecule in VASP, in several spin states (r²SCAN, r²SCAN+rVV10, PBEsol, RPBE) (1 atoms): 54 s on 16 vCPUs (AMD EPYC).", "single point in VASP (r²SCAN), 2 runs (160 atoms): 877 to 994 s each on 32 vCPUs (Intel Xeon).", "r²SCAN single point in VASP, with Bader's charges by critic2 (160 atoms): 455 s on 32 vCPUs (AMD EPYC)."]}